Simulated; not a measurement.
{"formula": "LaIrPdGa2", "space_group": "P4/nmm", "property": "Bader charges", "method": {"name": "r²SCAN, with Bader's analysis of the density", "program": "our DFT code", "known_error": "In our tests on over 100 crystals, our DFT code's and VASP's mean charges of an element differed by 0.01 e in the median, and by about 0.3 e at most, in perchlorates, where our DFT code's match a calculation with all the electrons."}, "notes": ["Sites are numbered by element in the order of the structure's list, and are given only where an element's atoms differ by 0.05 e or more.", "A Bader charge is not an oxidation state: in a salt it's usually smaller, and in an alloy it also counts how the atoms share the space.", "Our own script averages the atoms' charges, and gives any maximum of the density on a bond between two like atoms of a non-metal or metalloid to those atoms.", "Electrons between the atoms, as in an electride, count as an atom's unless the density has a maximum there.", "The values leave out spin–orbit coupling."], "values": {"mean_charges_e": {"La": 1.64, "Ir": -1.52, "Pd": -0.76, "Ga": 0.32}, "charges_of_unlike_sites_e": {"Ga1": 0.37, "Ga2": 0.26}, "mean_basin_volumes_Å3": {"La": 21.2, "Ir": 25.4, "Pd": 20.7, "Ga": 14.5}}, "structure": {"origin_choice": 2, "cell": {"a": 4.375, "c": 10.075}, "sites": [["La", "2c", 0.25, 0.25, 0.2542], ["Ir", "2c", 0.25, 0.25, 0.6298], ["Pd", "2a", 0.75, 0.25, 0], ["Ga", "2b", 0.75, 0.25, 0.5], ["Ga", "2c", 0.25, 0.25, 0.8743]], "relaxed_in": "r²SCAN", "starting_structure": "a guess, made by putting other elements into another crystal's structure, and relaxing or resizing it with learned potentials"}, "ground_state": {"method": "r²SCAN", "program": "our DFT code", "energy_above_hull_meV_per_atom": 6, "magnetic_order": "none"}, "run_times": {"this_property": ["Our DFT code, r²SCAN single point with Bader charges (10 atoms, 486 k-points): 32 s on 4 vCPUs (AMD EPYC)."]}}